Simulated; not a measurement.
{"formula": "CsMgAlH6", "space_group": "Imma", "property": "effective masses", "method": {"name": "r²SCAN without spin–orbit coupling or phonons, as the bare bands' conductivity masses, averaged over each edge's carriers at 300 K", "program": "The DFT code and BoltzTraP2 26.3.1", "known_error": "In our tests against HSE06 with spin–orbit coupling, r²SCAN's mean masses were 8% off for the electrons of 12 semiconductors and 13% off for the holes of nine, which were mostly too light."}, "notes": ["A carrier's mass is the harmonic mean over directions.", "The distance to the next band is the least at one k-point, among the states within 0.1 eV of the edge.", "Coordinates of k are in the reciprocal axes of the conventional cell.", "The remaining notes are on the crystal's structure and ground state.", "The gap in r²SCAN is typically 20 to 30% too narrow, by our tests."], "structure": {"cell": {"a": 6.769, "b": 6.963, "c": 9.686}, "sites": [["Cs", "4e", 0, 0.25, 0.6161], ["Mg", "4a", 0, 0, 0], ["Al", "4c", 0.25, 0.25, 0.25], ["H", "4e", 0, 0.25, 0.3013], ["H", "4e", 0, 0.25, 0.9212], ["H", "16j", 0.209, 0.074, 0.1289]], "relaxed_in": "r²SCAN", "starting_structure": "a guess, made by putting other elements into another crystal's structure, and relaxing or resizing it with learned potentials"}, "values": {"electron_mass_mₑ": 0.73, "electron_masses_by_direction_mₑ": {"along a": 0.67, "along b": 0.72, "along c": 0.8}, "electron_density_of_states_mass_mₑ": 1.8, "effective_density_of_conduction_states_at_300_K_per_cm3": 5.9e+19, "conduction_bottom_at": "zone-boundary point k = (0, 0.5, 0.5)", "distance_to_the_next_conduction_band_eV": 0.06, "hole_mass_mₑ": 1.1, "hole_masses_by_direction_mₑ": {"along a": 0.99, "along c": 1.0, "along b": 1.6}, "hole_density_of_states_mass_mₑ": 2.4, "effective_density_of_valence_states_at_300_K_per_cm3": 9.3e+19, "valence_top_at": "Γ", "distance_to_the_next_valence_band_eV": 0.0}, "ground_state": {"method": "r²SCAN", "program": "dft", "energy_above_hull_meV_per_atom": 0, "magnetic_order": "none"}, "notes_on_the_results": {"notes": ["Two bands meet at the valence top, to within 5 meV."]}, "run_times": {"this_property": ["r²SCAN single point with band energies (18 atoms, 48 k-points, bands at 46 k-points): 12 s on 4 vCPUs (Intel Xeon).", "r²SCAN single point with band energies, 5 runs (18 atoms, 48 k-points): from 4 s (bands at 274 k-points) to 17 s (bands at 320 k-points) on 16 vCPUs, summing to 47 s.", "BoltzTraP2, band interpolation and Boltzmann transport (18 atoms, 5 bands, 798 irreducible k-points): 20 s on 4 vCPUs (Intel Xeon).", "Together these used 15 vCPU-minutes."]}}